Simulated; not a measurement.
{"material": "Fm-3m YH₂(110) on C2/m As₂Te₃(001)", "family": "metals on semiconductors and insulators", "design": {"substrate": "As2Te3", "film": "YH2", "fit": 1}, "method": "One abrupt interface between two stoichiometric slabs in vacuum, at 0 K, with the film strained to the substrate. Indices are on the axes of each space group's standard setting. Each crystal was relaxed beforehand in r²SCAN+rVV10 in VASP. The learned potential PET-MAD ranked its faces and endings, and with D3 chose the arrangement, and but for magnetic metals and some other magnets set the film's thinning and inner displacements and each slab's far face, which DFT holds as they are. r²SCAN+rVV10 in our DFT code (PAW, 480 eV, dipole correction) relaxed up to 6 Å on each side of the interface, and the same atoms of each slab alone, for up to three pairs of endings. The values are those of the pair with the highest work of separation less the cost of its two cuts, which is the potential's less what the bare slabs gain in DFT. Band edges are those of the unstrained bulk crystals in HSE06, plus any spin–orbit shift from r²SCAN in VASP, lined up by the atoms' potentials in each slab's middle, and followed to the interface along any field there.", "check_against_measurements": {"summary": "The barriers were compared with published measurements on 249 pairs, whatever face was measured and with a pair's two barriers related by its measured gap, and were 0.45 eV off for electrons and 0.53 for holes (root mean square), with the largest misses on wide gaps. Their differences between two substrates under one metal beat predicting none, though for electrons only narrowly without the gaps of over 5 eV, but those between two metals on one substrate didn't: they were 0.44 eV off against 0.38, though 70% of those measured at 0.2 eV or more had the right sign. The works were compared with those of 62 pairs, mostly from liquid drops on ceramics or glass and then raised by 28% (the median by which the solid metals' calculated surface energies exceed their liquids' measured surface tensions), and were 0.76 J/m² too high on average, most of all on nitrides, SiC and diamond, and their differences were worse than predicting none (1.04 against 0.54 J/m²). The dipole is unchecked. Where two metals' barriers were calculated to differ by 0.65 eV or more, the measured difference was typically a third of that, so a ranking of metals is the calculation's, and may not hold in real contacts. The 25 electron barriers that were calculated at 0.6 eV or less, with 1.5 eV or more for holes, were 0.5 eV too low on average. About a fifth of the library was added after this comparison: most of its magnets, ordered alloys and semimetals, every crystal of over 24 atoms, and those with Pr, Nd or a noble gas. Eleven electron barriers with those metals, seven of them Cr's, were then 0.77 eV off, or 0.43 without Cr on BN, which was 2.2 eV too low. Three more were stopped unfinished.", "properties": {"electron barrier": {"bar": "missed, with an error in a change of substrate of 0.63 eV, against a bar of 0.40 and 1.31 for predicting no change", "least_change_taken_as_resolved": "0.65 eV"}, "hole barrier": {"bar": "missed, with an error in a change of substrate of 0.80 eV, against a bar of 0.40 and 1.71 for predicting no change", "least_change_taken_as_resolved": "0.8 eV"}}, "failed": {"a barrier's change between two metals on one substrate": "an error of 0.44 eV, against a bar of 0.40 and 0.38 for predicting no change", "work of separation": "an error in a change of 1.04 J/m², against a bar of 0.45 and 0.54 for predicting no change"}}, "known_limit": "Against measurements of liquid metals on crystals with a gap, this method's works of separation did worse than predicting no change. They are those of ideal, clean faces, and can be many times the measured ones, above all on diamond, SiC and nitrides. Our DFT code often warns that a k-mesh, which is shifted off Γ, lacks the crystal's symmetry. For 107 bulk crystals with that warning, the HSE06 gaps were within 0.1 eV of VASP's. Its effect on the slabs is untested.", "warnings": ["Spin–orbit coupling may close or invert As₂Te₃'s gap, which these edges don't allow for, so they may be out by a few tenths of an eV.", "Nothing tests how far the two crystals would react in time, or whether this interface could be grown. Other faces, endings or oxygen contents can give very different values."], "caution": "Some of these results are doubtful; see the notes after them.", "substrate": {"formula": "As2Te3", "space_group": "C2/m", "lattice_lengths_A": [14.653, 4.022, 10.022], "face": "(001)", "cells_in_the_ending": 1, "outer_planes_before_relaxing": "As, Te at 1.0 Å, Te at 1.5 Å, As at 3.0 Å", "on_the_relaxed_bare_face": "each element's outermost atom lies at a depth of 0.0 Å for As and 0.8 Å for Te", "hse06_gap_eV": 0.67, "r2scan_rvv10_gap_without_spin_orbit_coupling_eV": 0.57, "spin_orbit_coupling_included": true, "bare_ionisation_energy_eV": 4.89, "bare_electron_affinity_eV": 4.23}, "film": {"formula": "YH2", "space_group": "Fm-3m", "lattice_lengths_A": [5.192, 5.192, 5.192], "face": "(110)", "cells_in_the_ending": 1, "outer_planes_before_relaxing": "YH₂, YH₂ at 1.8 Å", "on_the_relaxed_bare_face": "each element's outermost atom lies at a depth of 0.0 Å for H and 0.2 Å for Y", "note": "The lattice lengths are the unstrained crystal's, and the bare levels the strained film's.", "bare_work_function_eV": 1.8}, "fit": "6 cells of YH₂(110) on 4 of As₂Te₃(001), with [1-10] along [1-10], in 117.9 Å² and 246 atoms; the film is strained by +4.0% and −0.9% in the plane and −0.2% along its normal", "values": {"electron_barrier_eV": -0.07, "hole_barrier_eV": 0.74, "work_of_separation_J_per_m2": 1.67, "shortest_distance_across_A": 2.72, "interface_dipole_eV": -2.35}, "standard_errors": {"electron_barrier_eV": 0.2, "hole_barrier_eV": 0.2, "interface_dipole_eV": 0.2}, "definitions": {"electron_barrier_eV": "The substrate's conduction edge less the Fermi level.", "hole_barrier_eV": "The Fermi level less the substrate's valence edge.", "work_of_separation_J_per_m2": "The energy to part the interface into two relaxed slabs, with the film still strained.", "shortest_distance_across_A": "The shortest distance between an atom of the substrate and one of the film.", "interface_dipole_eV": "How far joining raises the film's levels against the substrate's, from where a common vacuum level puts them.", "standard_errors": "Rough allowances for tied endings, a field in a slab, charge in r²SCAN's bands or a semimetal's gap on the k-mesh. They aren't statistical, and leave out the method's own error."}, "search": ["the learned potential PET-MAD, with D3's dispersion, relaxed 32 placings, and has a work of separation of 2.06 J/m² for this one", "As₂Te₃ ends, before relaxing and in one cell of its face, in As, Te at 1.0 Å, Te at 1.5 Å, As at 3.0 Å", "YH₂ ends, before relaxing and in one cell of its face, in YH₂, YH₂ at 1.8 Å"], "other_endings": [], "bonding": "shortest distance across 2.72 Å (H–As, the film's atom first); contacts within 1.17 times their covalent radii and 0.7 Å of both atoms' shortest: Y–As 9.3 per nm² at 2.82–3.24 Å, Y–Te 15.3 per nm² at 2.98–3.59 Å", "structure": {"cell_A": [[2.011, 7.327, 0.0], [-14.076, 7.327, 0.0], [0.0, 0.0, 56.0]], "symbols": "As Te Te As Te Te As Te Te As As Te Te As Te Te As Te Te As As Te Te As Te Te As Te Te As As Te Te As Te Te As Te Te As As Te Te As Te Te As Te Te As As Te Te As Te Te As Te Te As As Te Te As Te Te As Te Te As As Te Te As Te Te As Te Te As As Te Te As Te Te As Te Te As As Te Te As Te Te As Te Te As As Te Te As Te Te As Te Te As As Te Te As Te Te As Te Te As Y H H Y H H Y H H Y H H Y H H Y H H Y H H Y H H Y H H Y H H Y H H Y H H Y H H Y H H Y H H Y H H Y H H Y H H Y H H Y H H Y H H Y H H Y H H Y H H Y H H Y H H Y H H Y H H Y H H Y H H Y H H Y H H Y H H Y H H Y H H Y H H Y H H Y H H Y H H Y H H Y H H Y H H", "substrate_atoms": 120, "positions_from_the_learned_potential_A": [[-10.04, 6.98, 7.26], [-10.05, 9.43, 8.11], [-10.04, 13.23, 8.7], [-8.05, 8.63, 10.08], [-8.04, 11.13, 11.17], [-10.06, 7.62, 11.83], [-10.05, 10.15, 12.93], [-10.05, 12.77, 14.39], [-8.04, 9.25, 14.86], [-8.04, 11.68, 15.88], [-10.05, 7.87, 17.14], [-10.05, 10.3, 18.16], [-12.06, 6.78, 18.64], [-8.04, 9.4, 20.1], [-8.04, 11.93, 21.18], [-10.05, 8.43, 21.83], [-10.05, 10.96, 22.92], [-10.05, 13.58, 24.38], [-8.04, 10.06, 24.85], [-8.04, 12.49, 25.87], [-10.05, 8.68, 27.13], [-10.05, 11.11, 28.15], [-8.04, 7.59, 28.63], [-8.04, 10.21, 30.09], [-9.96, 5.24, 31.57], [-10.07, 9.04, 31.59], [-9.91, 11.54, 33.2], [-10.9, 9.0, 35.29], [-7.85, 10.25, 34.85], [-9.68, 13.04, 35.32], [-6.02, 6.98, 7.26], [-6.03, 9.43, 8.11], [-8.03, 5.91, 8.7], [-4.03, 8.63, 10.08], [-6.03, 3.81, 11.17], [-6.03, 7.62, 11.83], [-6.03, 10.15, 12.93], [-8.04, 5.44, 14.39], [-4.02, 9.25, 14.86], [-6.03, 4.35, 15.88], [-6.03, 7.87, 17.14], [-6.03, 10.3, 18.16], [-8.04, 6.78, 18.64], [-4.02, 9.4, 20.1], [-6.03, 4.61, 21.18], [-6.03, 8.43, 21.83], [-6.03, 10.96, 22.92], [-8.04, 6.25, 24.38], [-4.02, 10.06, 24.85], [-6.03, 5.16, 25.87], [-6.03, 8.68, 27.13], [-6.03, 11.11, 28.15], [-4.02, 7.59, 28.63], [-4.02, 10.21, 30.09], [-6.03, 5.39, 31.3], [-6.02, 9.11, 31.74], [-6.04, 11.4, 33.08], [-9.14, 6.61, 34.94], [-6.49, 4.4, 36.27], [-5.98, 6.99, 36.43], [-12.05, 14.3, 7.26], [0.0, 2.1, 8.11], [0.01, 5.91, 8.7], [-12.07, 8.63, 10.08], [-12.06, 11.13, 11.17], [-0.0, 0.3, 11.83], [-0.0, 2.82, 12.93], [-0.0, 5.44, 14.39], [-12.06, 9.25, 14.86], [-12.06, 11.68, 15.88], [-0.0, 0.54, 17.14], [-0.0, 2.98, 18.16], [0.0, 6.78, 18.64], [-12.06, 9.4, 20.1], [-12.06, 11.93, 21.18], [-0.0, 1.1, 21.83], [-0.0, 3.63, 22.92], [-0.0, 6.25, 24.38], [-12.06, 10.06, 24.85], [-12.06, 12.49, 25.87], [-0.0, 1.35, 27.13], [-0.0, 3.79, 28.15], [-12.06, 7.59, 28.63], [-12.06, 10.21, 30.09], [-11.94, 12.77, 31.37], [-0.01, 2.08, 32.0], [0.02, 4.61, 32.79], [-0.99, 8.65, 35.65], [-12.36, 11.5, 35.12], [-13.2, 7.66, 35.11], [-2.0, 6.98, 7.26], [-4.02, 2.1, 8.11], [-4.01, 5.91, 8.7], [-2.01, 1.3, 10.08], [-2.01, 3.81, 11.17], [-2.01, 7.62, 11.83], [-4.02, 2.82, 12.93], [-4.02, 5.44, 14.39], [-2.01, 1.92, 14.86], [-2.01, 4.35, 15.88], [-2.01, 7.87, 17.14], [-4.02, 2.98, 18.16], [-4.02, 6.78, 18.64], [-2.01, 2.07, 20.1], [-2.01, 4.61, 21.18], [-2.01, 8.43, 21.83], [-4.02, 3.63, 22.92], [-4.02, 6.25, 24.38], [-2.01, 2.73, 24.85], [-2.01, 5.16, 25.87], [-2.01, 8.68, 27.13], [-4.02, 3.79, 28.15], [0.0, 7.59, 28.63], [-2.01, 2.88, 30.09], [-2.15, 5.49, 31.15], [-2.02, 9.3, 31.9], [-4.02, 4.55, 32.81], [-4.23, 7.46, 34.66], [-1.66, 3.98, 36.37], [-0.48, 6.46, 36.95], [-13.09, 9.57, 48.45], [-12.43, 7.43, 48.73], [-9.73, 6.83, 48.74], [-11.08, 7.13, 46.86], [-9.36, 8.65, 46.8], [-11.79, 9.28, 46.8], [-13.09, 9.57, 44.96], [-12.34, 7.43, 44.97], [-9.82, 6.84, 44.97], [-11.08, 7.13, 43.15], [-9.33, 8.65, 43.15], [-11.81, 9.27, 43.15], [-13.09, 9.59, 41.36], [-12.4, 7.46, 41.36], [-9.75, 6.82, 41.35], [-11.07, 7.17, 39.58], [-9.35, 8.64, 39.47], [-11.83, 9.34, 39.52], [-13.05, 9.65, 37.58], [-12.42, 7.59, 38.02], [-9.96, 6.86, 37.81], [-8.06, 8.35, 48.45], [-7.4, 6.21, 48.73], [-4.7, 5.61, 48.74], [-6.05, 5.91, 46.86], [-4.33, 7.43, 46.8], [-6.76, 8.05, 46.8], [-8.06, 8.35, 44.96], [-7.31, 6.21, 44.97], [-4.79, 5.62, 44.97], [-6.05, 5.91, 43.15], [-4.31, 7.43, 43.15], [-6.79, 8.05, 43.15], [-8.06, 8.34, 41.33], [-7.32, 6.18, 41.23], [-4.79, 5.62, 41.21], [-6.14, 5.86, 39.23], [-4.42, 7.45, 39.45], [-6.86, 8.03, 39.44], [-8.33, 8.38, 37.41], [-7.94, 6.34, 38.19], [-4.28, 5.28, 38.28], [-12.08, 13.23, 48.45], [-11.42, 11.09, 48.73], [-8.72, 10.49, 48.74], [-10.07, 10.79, 46.86], [-8.35, 12.31, 46.8], [-10.78, 12.94, 46.8], [-12.08, 13.24, 44.96], [-11.33, 11.09, 44.97], [-8.81, 10.5, 44.97], [-10.07, 10.79, 43.15], [-8.33, 12.32, 43.15], [-10.81, 12.94, 43.15], [-12.06, 13.26, 41.37], [-11.39, 11.12, 41.35], [-8.76, 10.48, 41.35], [-10.07, 10.8, 39.55], [-8.34, 12.33, 39.49], [-10.74, 12.95, 39.55], [-11.85, 13.32, 37.6], [-11.33, 11.14, 37.89], [-8.88, 10.5, 37.8], [-7.05, 12.01, 48.45], [-6.39, 9.87, 48.73], [-3.69, 9.27, 48.74], [-5.04, 9.57, 46.86], [-5.34, 3.76, 46.8], [-7.77, 4.39, 46.8], [-7.05, 12.01, 44.96], [-6.3, 9.87, 44.97], [-3.78, 9.28, 44.97], [-5.04, 9.57, 43.15], [-5.31, 3.77, 43.15], [-7.79, 4.39, 43.15], [-7.05, 12.0, 41.33], [-6.34, 9.85, 41.28], [-3.81, 9.25, 41.26], [-5.22, 9.55, 39.36], [-5.44, 3.64, 39.54], [-7.9, 4.34, 39.44], [-7.32, 12.05, 37.43], [-6.68, 9.88, 37.82], [-3.89, 9.14, 37.68], [-4.04, 3.46, 48.45], [-1.37, 8.65, 48.73], [-0.68, 0.72, 48.74], [-0.02, 8.35, 46.86], [-0.31, 2.54, 46.8], [-2.74, 3.17, 46.8], [-4.04, 3.47, 44.96], [-1.28, 8.65, 44.97], [-0.77, 0.73, 44.97], [-0.02, 8.35, 43.15], [-0.28, 2.55, 43.15], [-2.76, 3.17, 43.15], [-4.07, 3.47, 41.35], [-1.27, 8.75, 41.33], [-0.76, 0.75, 41.29], [0.03, 8.3, 39.41], [-0.31, 2.57, 39.52], [-2.78, 3.22, 39.51], [-4.21, 3.19, 37.78], [-2.1, 8.57, 38.96], [-0.47, 0.79, 37.95], [-3.03, 7.13, 48.45], [-2.37, 4.99, 48.73], [0.33, 4.39, 48.74], [-1.02, 4.69, 46.86], [0.7, 6.21, 46.8], [-1.73, 6.83, 46.8], [-3.03, 7.13, 44.96], [-2.28, 4.98, 44.97], [0.24, 4.4, 44.97], [-1.02, 4.69, 43.15], [0.72, 6.21, 43.15], [-1.76, 6.83, 43.15], [-2.99, 7.12, 41.22], [-2.33, 4.92, 41.36], [0.27, 4.41, 41.27], [-0.98, 4.76, 39.45], [1.01, 6.32, 39.49], [-0.86, 6.65, 40.69], [-3.21, 7.08, 37.54], [-2.59, 6.13, 39.38], [0.72, 4.39, 38.25]], "relaxed_positions_A": [[-10.04, 6.98, 7.26], [-10.05, 9.43, 8.11], [-10.04, 13.23, 8.7], [-8.05, 8.63, 10.08], [-8.04, 11.13, 11.17], [-10.06, 7.62, 11.83], [-10.05, 10.15, 12.93], [-10.05, 12.77, 14.39], [-8.04, 9.25, 14.86], [-8.04, 11.68, 15.88], [-10.05, 7.87, 17.14], [-10.05, 10.3, 18.16], [-12.06, 6.78, 18.64], [-8.04, 9.4, 20.1], [-8.04, 11.93, 21.18], [-10.05, 8.43, 21.83], [-10.05, 10.96, 22.92], [-10.05, 13.58, 24.38], [-8.04, 10.06, 24.85], [-8.04, 12.49, 25.87], [-10.05, 8.68, 27.13], [-10.05, 11.11, 28.15], [-8.04, 7.59, 28.63], [-8.04, 10.21, 30.09], [-10.01, 5.26, 31.55], [-10.03, 9.02, 31.58], [-9.8, 11.48, 33.27], [-10.93, 9.02, 35.26], [-7.81, 10.24, 34.83], [-9.63, 13.01, 35.38], [-6.02, 6.98, 7.26], [-6.03, 9.43, 8.11], [-8.03, 5.91, 8.7], [-4.03, 8.63, 10.08], [-6.03, 3.81, 11.17], [-6.03, 7.62, 11.83], [-6.03, 10.15, 12.93], [-8.04, 5.44, 14.39], [-4.02, 9.25, 14.86], [-6.03, 4.35, 15.88], [-6.03, 7.87, 17.14], [-6.03, 10.3, 18.16], [-8.04, 6.78, 18.64], [-4.02, 9.4, 20.1], [-6.03, 4.61, 21.18], [-6.03, 8.43, 21.83], [-6.03, 10.96, 22.92], [-8.04, 6.25, 24.38], [-4.02, 10.06, 24.85], [-6.03, 5.16, 25.87], [-6.03, 8.68, 27.13], [-6.03, 11.11, 28.15], [-4.02, 7.59, 28.63], [-4.02, 10.21, 30.09], [-6.08, 5.39, 31.26], [-6.0, 9.12, 31.73], [-5.99, 11.44, 33.0], [-9.12, 6.6, 34.99], [-6.5, 4.4, 36.3], [-5.98, 7.01, 36.41], [-12.05, 14.3, 7.26], [0.0, 2.1, 8.11], [0.01, 5.91, 8.7], [-12.07, 8.63, 10.08], [-12.06, 11.13, 11.17], [-0.0, 0.3, 11.83], [0.0, 2.82, 12.93], [0.0, 5.44, 14.39], [-12.06, 9.25, 14.86], [-12.06, 11.68, 15.88], [0.0, 0.54, 17.14], [0.0, 2.98, 18.16], [0.0, 6.78, 18.64], [-12.06, 9.4, 20.1], [-12.06, 11.93, 21.18], [0.0, 1.1, 21.83], [0.0, 3.63, 22.92], [0.0, 6.25, 24.38], [-12.06, 10.06, 24.85], [-12.06, 12.49, 25.87], [0.0, 1.35, 27.13], [0.0, 3.79, 28.15], [-12.06, 7.59, 28.63], [-12.06, 10.21, 30.09], [-11.95, 12.75, 31.28], [-0.01, 2.1, 31.97], [0.01, 4.64, 32.71], [-1.06, 8.63, 35.68], [-12.41, 11.51, 35.14], [-13.16, 7.61, 35.09], [-2.0, 6.98, 7.26], [-4.02, 2.1, 8.11], [-4.01, 5.91, 8.7], [-2.01, 1.3, 10.08], [-2.01, 3.81, 11.17], [-2.01, 7.62, 11.83], [-4.02, 2.82, 12.93], [-4.02, 5.44, 14.39], [-2.01, 1.92, 14.86], [-2.01, 4.35, 15.88], [-2.01, 7.87, 17.14], [-4.02, 2.98, 18.16], [-4.02, 6.78, 18.64], [-2.01, 2.07, 20.1], [-2.01, 4.61, 21.18], [-2.01, 8.43, 21.83], [-4.02, 3.63, 22.92], [-4.02, 6.25, 24.38], [-2.01, 2.73, 24.85], [-2.01, 5.16, 25.87], [-2.01, 8.68, 27.13], [-4.02, 3.79, 28.15], [0.0, 7.59, 28.63], [-2.01, 2.88, 30.09], [-2.14, 5.5, 31.1], [-2.0, 9.31, 31.88], [-4.03, 4.54, 32.76], [-4.21, 7.39, 34.61], [-1.7, 4.02, 36.4], [-0.45, 6.47, 36.96], [-13.1, 9.58, 48.45], [-12.44, 7.44, 48.74], [-9.74, 6.84, 48.75], [-11.09, 7.14, 46.87], [-9.37, 8.66, 46.81], [-11.8, 9.29, 46.81], [-13.1, 9.59, 44.97], [-12.35, 7.44, 44.98], [-9.83, 6.85, 44.98], [-11.09, 7.14, 43.15], [-9.34, 8.67, 43.16], [-11.82, 9.29, 43.15], [-13.09, 9.61, 41.37], [-12.42, 7.48, 41.36], [-9.74, 6.83, 41.35], [-11.08, 7.17, 39.62], [-9.36, 8.65, 39.48], [-11.83, 9.34, 39.51], [-13.0, 9.64, 37.58], [-12.37, 7.57, 37.99], [-9.96, 6.87, 37.84], [-8.07, 8.36, 48.45], [-7.41, 6.22, 48.74], [-4.71, 5.62, 48.75], [-6.06, 5.92, 46.87], [-4.34, 7.44, 46.81], [-6.77, 8.07, 46.81], [-8.07, 8.36, 44.97], [-7.32, 6.22, 44.98], [-4.8, 5.63, 44.98], [-6.06, 5.92, 43.15], [-4.32, 7.44, 43.16], [-6.8, 8.07, 43.15], [-8.07, 8.36, 41.35], [-7.34, 6.2, 41.24], [-4.82, 5.63, 41.22], [-6.17, 5.86, 39.3], [-4.43, 7.43, 39.43], [-6.89, 8.04, 39.43], [-8.35, 8.38, 37.45], [-7.92, 6.35, 38.19], [-4.3, 5.26, 38.32], [-12.09, 13.25, 48.45], [-11.43, 11.11, 48.74], [-8.73, 10.51, 48.75], [-10.08, 10.81, 46.87], [-8.36, 12.32, 46.81], [-10.79, 12.95, 46.81], [-12.09, 13.25, 44.97], [-11.34, 11.1, 44.98], [-8.82, 10.52, 44.98], [-10.08, 10.81, 43.15], [-8.34, 12.33, 43.16], [-10.82, 12.95, 43.15], [-12.03, 13.27, 41.37], [-11.4, 11.12, 41.34], [-8.75, 10.49, 41.36], [-10.05, 10.8, 39.6], [-8.35, 12.34, 39.48], [-10.74, 12.96, 39.55], [-11.82, 13.31, 37.61], [-11.29, 11.13, 37.89], [-8.86, 10.5, 37.83], [-7.07, 12.02, 48.45], [-6.41, 9.89, 48.74], [-3.71, 9.29, 48.75], [-5.06, 9.59, 46.87], [-5.35, 3.78, 46.81], [-7.78, 4.4, 46.81], [-7.07, 12.03, 44.97], [-6.32, 9.88, 44.98], [-3.79, 9.29, 44.98], [-5.06, 9.59, 43.15], [-5.32, 3.78, 43.16], [-7.8, 4.4, 43.15], [-7.07, 12.0, 41.34], [-6.36, 9.86, 41.3], [-3.82, 9.26, 41.27], [-5.26, 9.56, 39.41], [-5.45, 3.64, 39.55], [-7.93, 4.36, 39.42], [-7.33, 12.04, 37.46], [-6.66, 9.87, 37.77], [-3.9, 9.12, 37.71], [-4.05, 3.48, 48.45], [-1.38, 8.66, 48.74], [-0.69, 0.74, 48.75], [-0.03, 8.36, 46.87], [-0.32, 2.56, 46.81], [-2.75, 3.18, 46.81], [-4.05, 3.48, 44.97], [-1.29, 8.66, 44.98], [-0.78, 0.75, 44.98], [-0.03, 8.36, 43.15], [-0.3, 2.56, 43.16], [-2.78, 3.18, 43.15], [-4.07, 3.48, 41.38], [-1.29, 8.74, 41.32], [-0.75, 0.76, 41.29], [0.05, 8.31, 39.43], [-0.31, 2.58, 39.51], [-2.79, 3.23, 39.5], [-4.24, 3.17, 37.8], [-2.11, 8.55, 38.98], [-0.45, 0.78, 37.97], [-3.04, 7.14, 48.45], [-2.39, 5.0, 48.74], [0.32, 4.4, 48.75], [-1.03, 4.7, 46.87], [0.68, 6.22, 46.81], [-1.75, 6.85, 46.81], [-3.04, 7.14, 44.97], [-2.29, 5.0, 44.98], [0.23, 4.41, 44.98], [-1.03, 4.7, 43.15], [0.71, 6.22, 43.16], [-1.77, 6.85, 43.15], [-3.02, 7.14, 41.24], [-2.33, 4.94, 41.34], [0.28, 4.43, 41.28], [-0.95, 4.77, 39.48], [0.98, 6.3, 39.49], [-0.82, 6.65, 40.77], [-3.22, 7.05, 37.57], [-2.55, 6.14, 39.39], [0.74, 4.39, 38.25]], "largest_force_eV_per_A": 0.027}, "notes_on_the_results": {"warnings": ["The Fermi level has reached r²SCAN's own conduction band, whose carriers hold it back, so the barriers are less sure. The edges are read just behind the relaxed atoms.", "A negative barrier's size isn't reliable, since the edges were corrected after the charge had settled, and the k-mesh misses the band's extremum. It means that there is little or no barrier, and that the other is about the gap.", "The joined cell has rearranged, moving an atom of Te in As₂Te₃ by 2.4 Å and an atom of H in YH₂ by 2.1 Å, and another search could end elsewhere.", "The crystals have begun to react or mix, and the values include that. These atoms have lost at least half of their shortest bonds to their own crystal, and are bonded to the other: 3 Te of As₂Te₃ (from As to Y) and 1 As of As₂Te₃ (from Te to Y)."]}, "run_times": ["structure search with the learned potential PET-MAD and D3 (246 atoms): 876 s on 16 vCPUs (AMD EPYC).", "r²SCAN+rVV10 potentials and edges of a bulk crystal in our DFT code (10 atoms): 6 s on 16 vCPUs (AMD EPYC).", "HSE06 band edges of a bulk crystal in our DFT code (10 atoms): 19 s on 16 vCPUs (AMD EPYC).", "r²SCAN+rVV10 relaxation of a slab in our DFT code, 3 runs (120 to 246 atoms): 82 to 963 s each on 16 vCPUs (AMD EPYC).", "r²SCAN+rVV10 single point of a slab in our DFT code, 3 runs (120 to 246 atoms): 40 to 487 s each on 16 vCPUs (AMD EPYC, Intel Xeon)."]}